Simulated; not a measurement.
{"formula": "CuTaTe3", "space_group": "Pnma", "property": "Bader charges", "method": {"name": "r²SCAN+rVV10, with Bader's analysis of the density", "program": "our DFT code", "known_error": "In our tests on over 100 crystals, our DFT code's and VASP's mean charges of an element differed by 0.01 e in the median, and by about 0.3 e at most, in perchlorates, where our DFT code's match a calculation with all the electrons."}, "notes": ["Sites are numbered by element in the order of the structure's list, and are given only where an element's atoms differ by 0.05 e or more.", "A Bader charge is not an oxidation state: in a salt it's usually smaller, and in an alloy it also counts how the atoms share the space.", "Our own script averages the atoms' charges, and gives any maximum of the density on a bond between two like atoms of a non-metal or metalloid to those atoms.", "Electrons between the atoms, as in an electride, count as an atom's unless the density has a maximum there.", "The values leave out spin–orbit coupling.", "The remaining notes are on the crystal's structure and ground state.", "r²SCAN+rVV10 puts Cu's and Ag's filled d levels too high, so such a compound's gap is typically 0.6 to 1.1 eV too narrow, and can close."], "values": {"mean_charges_e": {"Cu": 0.1, "Ta": 1.42, "Te": -0.51}, "charges_of_unlike_sites_e": {"Te1": -0.5, "Te2": -0.4, "Te3": -0.63}, "mean_basin_volumes_Å3": {"Cu": 15.1, "Ta": 15.5, "Te": 33.5}}, "structure": {"cell": {"a": 10.661, "b": 3.825, "c": 12.856}, "sites": [["Cu", "4c", 0.2157, 0.25, 0.2183], ["Ta", "4c", 0.3901, 0.25, 0.8667], ["Te", "4c", 0.291, 0.25, 0.4028], ["Te", "4c", 0.4281, 0.25, 0.6632], ["Te", "4c", 0.4135, 0.25, 0.0981]], "relaxed_in": "r²SCAN+rVV10", "starting_structure": "a guess, made by putting other elements into another crystal's structure, and relaxing or resizing it with learned potentials"}, "ground_state": {"method": "r²SCAN+rVV10", "program": "our DFT code", "energy_above_hull_meV_per_atom": 14, "magnetic_order": "none"}, "run_times": {"this_property": ["Our DFT code, r²SCAN+rVV10 single point with Bader charges (20 atoms, 180 k-points): 57 s on 16 vCPUs (Intel Xeon)."]}}